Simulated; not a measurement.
{"property": "segregation of a dopant, solute or vacancy to a planar fault", "host": "Mo", "host_structure": "bcc", "fault": "top of the slip by 1/2[1 1 -1] on (1 1 2)", "guest": "Te on a site of Mo", "series": ["Guests on sites of Mo at the top of the slip by 1/2[1 1 -1] on (1 1 2) in bcc Mo"], "definition": "A segregation energy is that of the cell with the guest at a site, less that with it at the reference, 11.0 Å from the fault's middle. A negative one means that the fault binds the guest. The crystal has slipped by 0.43 of the vector, where its energy is highest, so a negative one lowers the barrier to slip.", "method": "r²SCAN, with plane waves and PAW, in a fixed periodic cell of 102 sites, in which the faults lie 22 Å apart and the guest 8.9 Å from its images. The learned potential PET-MAD, which knows no charge, relaxed 15 starts, with the guest or its neighbours pushed off each site. r²SCAN relaxed every atom, from each ideal site, keeping each start's symmetry, with each atomic plane's centre held sideways. The plane waves faded out smoothly about a cutoff of 450 eV, with Gaussian smearing of 0.2 eV, and energies are taken to zero width. It was relaxed on 4×4×1 k-points, and its energy is on 7×7×2. The DFT code's search for lower electronic states ran on each final structure, on the coarser mesh, and included magnetic ones. PBEsol and RPBE repeated the main sites as single points on r²SCAN's structures, at 300 and 300 eV. The structures were scaled by 0.993 for PBEsol and 1.008 for RPBE, which brings the pure host to that functional's own volume. There is no spin–orbit coupling, and no vibration or temperature. Neighbours are listed out to 3.33 Å, or to 1.22 times the nearest one's distance if that is more.", "known_errors": "These segregation energies haven't been checked against measurements. Wider or longer cells, or denser k-meshes, moved the energies of ten substitutional solutes in nonmagnetic elemental metals by 0.005 eV (5%) on average, and at most by 0.02. Larger cells weren't tried in compounds. A search with three times the starts and no symmetry changed one of 13 cases drawn at random, none of them an interstitial, by over 0.01 eV. That was Ni in TiN, by 0.06, which can leave its site in several directions. A metal's expansion is an estimate, corrected by the finer mesh's stress and a guessed stiffness, and can differ by 0.05 Å from its relaxed structure's.", "segregation_energy_on_the_site_nearest_the_fault's_middle_eV": {"r2SCAN": -1.208, "PBEsol": -1.144, "RPBE": -1.137}, "agreement": "The methods agree on the sign. They span 0.071, or 6% of their mean size.", "sites": [{"height_ang": -0.75, "segregation_energy_eV": {"r2SCAN": -1.208, "PBEsol": -1.144, "RPBE": -1.137}, "r2SCAN": {"without_the_guest": {"neighbours_ang": "2 Mo at 2.701, 3 Mo at 2.724, 2 Mo at 2.729, 1 Mo at 2.857, 3 Mo at 3.147", "bader_charge_e": -0.03}, "neighbours_ang": "2 Mo at 2.761, 3 Mo at 2.770, 1 Mo at 2.808, 1 Mo at 2.878, 1 Mo at 2.911, 2 Mo at 3.165, 1 Mo at 3.209", "move_off_the_site_ang": 0.04, "bader_charge_e": -0.66, "segregation_on_the_coarser_mesh_eV": -1.239}}, {"height_ang": -2.03, "segregation_energy_eV": {"r2SCAN": -0.534, "PBEsol": -0.481, "RPBE": -0.49}, "r2SCAN": {"without_the_guest": {"neighbours_ang": "1 Mo at 2.715, 4 Mo at 2.727, 2 Mo at 2.730, 1 Mo at 2.857, 1 Mo at 3.139, 4 Mo at 3.150", "bader_charge_e": 0.02}, "neighbours_ang": "2 Mo at 2.784, 1 Mo at 2.788, 2 Mo at 2.810, 1 Mo at 2.817, 1 Mo at 2.835, 1 Mo at 2.847, 1 Mo at 3.142, 1 Mo at 3.147, 3 Mo at 3.217", "move_off_the_site_ang": 0.1, "bader_charge_e": -0.68, "segregation_on_the_coarser_mesh_eV": -0.584}}, {"height_ang": -3.32, "segregation_energy_eV": {"r2SCAN": -0.029}, "r2SCAN": {"without_the_guest": {"neighbours_ang": "1 Mo at 2.715, 3 Mo at 2.722, 4 Mo at 2.730, 1 Mo at 3.139, 3 Mo at 3.145, 2 Mo at 3.152", "bader_charge_e": 0.01}, "neighbours_ang": "1 Mo at 2.768, 2 Mo at 2.783, 2 Mo at 2.788, 2 Mo at 2.792, 1 Mo at 2.806, 1 Mo at 3.162, 4 Mo at 3.170, 1 Mo at 3.174", "move_off_the_site_ang": 0.02, "bader_charge_e": -0.67, "segregation_on_the_coarser_mesh_eV": -0.086}}, {"height_ang": -9.74, "segregation_energy_eV": {"r2SCAN": -0.009}, "r2SCAN": {"without_the_guest": {"neighbours_ang": "7 Mo at 2.728, 1 Mo at 2.732, 5 Mo at 3.150, 1 Mo at 3.154", "bader_charge_e": 0.0}, "neighbours_ang": "5 Mo at 2.786, 3 Mo at 2.789, 5 Mo at 3.172, 1 Mo at 3.177", "move_off_the_site_ang": 0.0, "bader_charge_e": -0.68, "segregation_on_the_coarser_mesh_eV": -0.075}}, {"height_ang": -11.03, "role": "the reference", "stands_at_eV": 0.0, "r2SCAN": {"without_the_guest": {"neighbours_ang": "8 Mo at 2.729, 6 Mo at 3.150", "bader_charge_e": 0.0}, "neighbours_ang": "6 Mo at 2.786, 2 Mo at 2.789, 6 Mo at 3.171", "move_off_the_site_ang": 0.0, "bader_charge_e": -0.69}}], "relaxation_volume_at_the_reference_from_the_cell's_pressure_r2SCAN_ang3": 3.8, "clean_fault_r2SCAN": {"energy_mJ_per_m2": 1591, "expansion_along_the_normal_ang": 0.18, "volume_for_each_site_ang3": 15.77}, "perfect_crystal_r2SCAN": {"space_group": "Im-3m (229)", "unstrained_cell_to_which_the_indices_refer": {"a_ang": 3.151, "b_ang": 3.151, "c_ang": 3.151, "alpha": 90.0, "beta": 90.0, "gamma": 90.0}, "bulk_modulus_at_fixed_shape_and_sites_GPa": 272}, "structures_r2SCAN": {"about": "The atoms are those nearest the guest, in Å from it, with z along the fault's normal.", "cell_ang": [[0.0, -8.912, 0.0], [8.186, 4.456, 0.0], [0.646, -2.228, 22.051]], "at_a_height_of_-0.75_ang": ["Te 0.000 0.000 0.000", "Mo -0.322 2.303 1.488", "Mo -0.327 -2.300 1.492", "Mo -0.942 -2.236 -1.329", "Mo 0.909 0.003 -2.617", "Mo -0.940 2.243 -1.328", "Mo 0.629 0.004 2.737", "Mo 2.878 0.008 -0.037", "Mo -2.911 -0.001 -0.046", "Mo 1.815 -2.229 -1.320", "Mo 1.815 2.237 -1.317", "Mo -1.862 0.005 -2.614", "Mo -2.125 0.003 2.792", "Mo 2.483 -2.268 1.490", "Mo 2.485 2.280 1.490", "Mo -3.014 2.256 1.479", "Mo -3.022 -2.249 1.482", "Mo 3.345 0.004 2.735", "Mo -0.038 -4.448 -0.067", "Mo -0.025 -2.229 -3.885", "Mo -3.670 -2.205 -1.317", "Mo 3.649 0.003 -2.601", "Mo -0.025 2.237 -3.884", "Mo -3.669 2.214 -1.317", "Mo -1.195 -2.226 4.045", "Mo -1.194 2.236 4.043", "Mo 1.535 -2.227 4.047", "Mo 1.537 2.234 4.047"], "at_the_reference": ["Te 0.000 0.000 0.000", "Mo 2.784 0.000 0.002", "Mo -2.784 0.000 -0.002", "Mo 0.928 2.276 1.313", "Mo -0.928 -2.276 -1.313", "Mo 0.926 0.000 -2.629", "Mo -0.926 0.000 2.629", "Mo 0.927 -2.279 1.315", "Mo -0.927 2.279 -1.315", "Mo 1.836 2.236 -1.295", "Mo -1.836 -2.236 1.295", "Mo 1.836 -2.237 -1.296", "Mo -1.836 2.237 1.296", "Mo 1.831 -0.001 2.591", "Mo -1.831 0.001 -2.591", "Mo 0.000 -4.456 0.000", "Mo 3.637 -2.231 1.294", "Mo -3.637 2.231 -1.294", "Mo 3.637 2.232 1.296", "Mo -3.637 -2.232 -1.296", "Mo 0.000 -2.238 -3.874", "Mo 0.000 2.238 3.874", "Mo -3.653 0.001 2.586", "Mo 3.653 -0.001 -2.585", "Mo 0.001 2.237 -3.876", "Mo -0.001 -2.237 3.876"]}, "run_times": ["r²SCAN relaxation of the perfect crystal, in the DFT code (1 atoms): 13 s on 8 vCPUs (AMD EPYC).", "r²SCAN single points of the perfect crystal, in the DFT code, in which at least one calculation stopped for want of memory (17 atoms): 650 s on 8 vCPUs (AMD EPYC).", "r²SCAN relaxations and single points along a slip, in the DFT code, 2 runs (17 atoms): 301 to 2,166 s each on 16 vCPUs (AMD EPYC).", "a search of a guest's sites and forms on the learned potential PET-MAD (102 atoms): 30 s on 16 vCPUs (Intel Xeon).", "r²SCAN runs of the wide cell without a guest, in the DFT code, 2 runs (102 atoms): 216 to 820 s each on 16 vCPUs (AMD EPYC, Intel Xeon).", "r²SCAN relaxation and single point of a guest at one site, in the DFT code, 5 runs (102 atoms): 1,238 to 2,529 s each on 16 vCPUs (AMD EPYC, Intel Xeon).", "PBEsol search for the perfect crystal's volume, in the DFT code (1 atoms): 5 s on 8 vCPUs (AMD EPYC).", "PBEsol single points on r²SCAN's structures, in the DFT code, 3 runs (102 atoms): 587 to 1,011 s each on 16 vCPUs (AMD EPYC 9755, Intel Xeon, Intel Xeon 6975P-C).", "RPBE search for the perfect crystal's volume, in the DFT code (1 atoms): 6 s on 8 vCPUs (AMD EPYC).", "RPBE single points on r²SCAN's structures, in the DFT code, 3 runs (102 atoms): 913 to 992 s each on 16 vCPUs (AMD EPYC 9755, Intel Xeon Platinum 8375C)."]}